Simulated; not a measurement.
{"series": "Defects on a site of Ga in zinc-blende GaAs, at the charge -2", "what_changes": "the guest", "about": "These values are gathered from the members' own records, and the series may have further members that aren't given here. A pair of members is compared in the methods that have both. The methods disagree on it if two put it in opposite orders, each by more than any stated margin, and it's otherwise too close to tell if one is within that margin. Signs are counted likewise. A percentage is null where the mean size is within the margin. Agreement between methods doesn't show that they're right.", "quantities": [{"quantity": "the relaxation volume with the Fermi level tied to the valence band's edge, in Å³", "methods_and_checks": ["Plane-wave PAW DFT, from supercells' stresses, with each method on its own lattice. Against measurements, and as a share of their mean size, HSE06 missed the volumes of 12 dopants in Si, Ge, GaAs and diamond by 20% on average, the pressure shifts of 16 levels in Si, Ge, GaAs and InP by 19%, and the traceless dipoles of 6 defects in Si and diamond by 26%, with every clear sign right. Most of those levels' shifts are largely the band's own. No other host was checked, and so no oxide or nitride."], "members": [{"member": "Ag on a site of Ga", "HSE06": 7.4, "DD-r²SCAN": 7.3, "r²SCAN": 7.1}, {"member": "Au on a site of Ga", "HSE06": 6.1, "DD-r²SCAN": 6.2, "r²SCAN": 6.2}, {"member": "Cu on a site of Ga", "HSE06": -3.4, "DD-r²SCAN": -3.8, "r²SCAN": -4.3}, {"member": "Li on a site of Ga", "HSE06": -0.2, "DD-r²SCAN": 0.2, "r²SCAN": -0.2}, {"member": "Na on a site of Ga", "HSE06": 14.6, "DD-r²SCAN": 14.3, "r²SCAN": 14.2}, {"member": "Ni on a site of Ga", "HSE06": -3.8, "DD-r²SCAN": -4.7, "r²SCAN": -5.6}, {"member": "a vacancy of Ga", "HSE06": -13.1, "DD-r²SCAN": -12.5, "r²SCAN": -13.9}], "agreement": {"margin": 0.7, "all methods": {"on_each_member's_sign": {"agree": 6, "disagree": 0, "too_close_to_tell": 1}, "on_each_pair's_order": {"agree": 20, "disagree": 0, "too_close_to_tell": 1}}, "DD-r²SCAN against HSE06": {"on_each_member's_sign": {"agree": 6, "disagree": 0, "too_close_to_tell": 1}, "on_each_pair's_order": {"agree": 20, "disagree": 0, "too_close_to_tell": 1}, "mean_difference": -0.0857, "mean_absolute_difference_as_percent_of_the_mean_size": 5.8, "mean_absolute_difference_in_changes_between_members_as_percent_of_their_mean_size": 5.7}, "r²SCAN against HSE06": {"on_each_member's_sign": {"agree": 6, "disagree": 0, "too_close_to_tell": 1}, "on_each_pair's_order": {"agree": 20, "disagree": 0, "too_close_to_tell": 1}, "mean_difference": -0.586, "mean_absolute_difference_as_percent_of_the_mean_size": 8.8, "mean_absolute_difference_in_changes_between_members_as_percent_of_their_mean_size": 7.0}}}]}